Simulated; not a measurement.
{"formula": "FrFeS2", "space_group": "C2/c", "property": "effective masses", "method": {"name": "r²SCAN+rVV10 without spin–orbit coupling or phonons, as the bare bands' conductivity masses, averaged over each edge's carriers at 300 K", "program": "The DFT code and BoltzTraP2 26.3.1", "known_error": "We have no test on magnets or on bands as narrow as its electrons', whose masses depend strongly on the functional, and whose real carriers often hop as small polarons."}, "notes": ["A carrier's mass is the harmonic mean over directions.", "The distance to the next band is the least at one k-point, among the states within 0.1 eV of the edge.", "The moments are held in their order, which a real crystal may have lost at 300 K. Another order, even of nearly the same energy, can halve or double a heavy mass.", "Coordinates of k are in the reciprocal axes of the conventional cell.", "The remaining notes are on the crystal's structure and ground state.", "Nearly all the compounds of Fr from which the hull is built are copies of like elements' compounds, so a missing competing phase is likelier than usual.", "Without a U, the gap in r²SCAN+rVV10 of a compound with moments on an open d shell can be several times too narrow.", "r²SCAN+rVV10 can choose the wrong magnetic order, or give one to a crystal that really has none."], "caution": "Some of these results are doubtful; see the notes after them.", "values": {"electron_mass_mₑ": 4.7, "electron_masses_by_direction_mₑ": {"at 2° from c": 2.0, "at 2° from the normal to the bc plane": 8.5, "along b": 40}, "electron_density_of_states_mass_mₑ": 5.4, "effective_density_of_conduction_states_at_300_K_per_cm3": 3.2e+20, "conduction_bottom_at": "zone-boundary point k = (0, 1, 0)", "distance_to_the_next_conduction_band_of_its_spin_eV": 0.05, "hole_mass_mₑ": 1.5, "hole_masses_by_direction_mₑ": {"at 9° from c": 0.81, "along b": 1.9, "at 9° from the normal to the bc plane": 5.1}, "hole_density_of_states_mass_mₑ": 2.1, "effective_density_of_valence_states_at_300_K_per_cm3": 7.8e+19, "valence_top_at": "zone-boundary point k = (0, 0, 0.5)", "distance_to_the_next_valence_band_of_its_spin_eV": 0.06}, "structure": {"cell": {"a": 7.545, "b": 12.352, "c": 5.511, "beta": 111.13}, "sites": [["Fr", "4e", 0, 0.147, 0.25], ["Fe", "4e", 0, 0.5013, 0.25], ["S", "8f", 0.1781, 0.4002, 0.0901]], "relaxed_in": "r²SCAN+rVV10", "starting_structure": "a guess, made by putting other elements into another crystal's structure, with its cell estimated from like compounds, by learned potentials and a fit to DFT's volumes"}, "ground_state": {"method": "r²SCAN+rVV10", "program": "dft", "energy_above_hull_meV_per_atom": 0, "magnetic_order": "antiferromagnetic"}, "notes_on_the_results": {"notes": ["The gap of these bands, 1.32 eV, is well under HSE06's, 2.58, but HSE06 can overstate the gaps of such compounds, so either may be the nearer."]}, "run_times": {"this_property": ["r²SCAN+rVV10 single point with band energies, 5 runs (8 atoms, 175 k-points, spin-polarised): from 73 s (bands at 69 k-points) to 2.0 min (bands at 320 k-points) on 16 vCPUs (Intel Xeon), summing to 8.2 min.", "BoltzTraP2, band interpolation and Boltzmann transport (8 atoms, 12 bands, 586 irreducible k-points): 12 s on 4 vCPUs (AMD EPYC).", "Together these used 2.2 vCPU-hours."]}}